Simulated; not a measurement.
{"material": "P3₁21 BaZnO₂(10-10) on Fm-3m NaI(110)", "family": "junctions of semiconductors and insulators", "design": {"substrate": "NaI", "film": "BaZnO2", "fit": 1}, "method": "One abrupt interface between two stoichiometric slabs in vacuum, at 0 K, with the film strained to the substrate. Indices are on the axes of each space group's standard setting. Each crystal was relaxed beforehand in r²SCAN+rVV10 in VASP. The learned potential PET-MAD ranked its faces and endings, and with D3 chose the arrangement, and but for magnetic metals and some other magnets set the film's thinning and inner displacements and each slab's far face, which DFT holds as they are. r²SCAN+rVV10 in our DFT code (PAW, 480 eV, dipole correction) relaxed up to 6 Å on each side of the interface, and the same atoms of each slab alone, for up to three pairs of endings. The values are those of the pair with the highest work of separation less the cost of its two cuts, which is the potential's less what the bare slabs gain in DFT. Band edges are those of the unstrained bulk crystals in HSE06, plus any spin–orbit shift from r²SCAN in VASP, lined up by the atoms' potentials in each slab's middle, and followed to the interface along any field there.", "check_against_measurements": {"summary": "The valence offsets were compared with published measurements on 103 pairs, whatever face was measured, and the conduction offsets on 40, many of them derived from measured gaps. They were 0.91 and 0.93 eV off (root mean square). Half of the valence offsets were within 0.38 eV, but 19 missed by over 1 eV, and the worst by 3.9 eV. Sorted afterwards, those with a face that is said to be made neutral by a partly filled plane, or with a warning of a field, did no better than predicting no change, and those with a gap of over 6 eV were about 1.2 eV off. The work and the dipole are unchecked. About a fifth of the library was added after this comparison: most of its magnets, ordered alloys and semimetals, every crystal of over 24 atoms, and those with Pr, Nd or a noble gas.", "properties": {"valence offset": {"bar": "missed, with a mean error in a change of 0.92 eV, against a bar of 0.35 and 1.76 for predicting no change", "least_change_taken_as_resolved": "0.95 eV"}, "conduction offset": {"bar": "missed, with a mean error in a change of 0.70 eV, against a bar of 0.35 and 1.42 for predicting no change", "least_change_taken_as_resolved": "0.95 eV"}}}, "known_limit": "Our DFT code often warns that a k-mesh, which is shifted off Γ, lacks the crystal's symmetry. For 107 bulk crystals with that warning, the HSE06 gaps were within 0.1 eV of VASP's. Its effect on the slabs is untested.", "warnings": ["Nothing tests how far the two crystals would react in time, or whether this interface could be grown. Other faces, endings or oxygen contents can give very different values."], "substrate": {"formula": "NaI", "space_group": "Fm-3m", "lattice_lengths_A": [6.381, 6.381, 6.381], "face": "(110)", "cells_in_the_ending": 1, "outer_planes_before_relaxing": "NaI, NaI at 2.3 Å", "on_the_relaxed_bare_face": "each element's outermost atom lies at a depth of 0.0 Å for I and 0.3 Å for Na", "hse06_gap_eV": 4.47, "r2scan_rvv10_gap_without_spin_orbit_coupling_eV": 4.49, "spin_orbit_coupling_included": true, "bare_ionisation_energy_eV": 6.18, "bare_electron_affinity_eV": 1.71}, "film": {"formula": "BaZnO2", "space_group": "P3_121", "lattice_lengths_A": [5.863, 5.863, 6.701], "face": "(10-10)", "cells_in_the_ending": 1, "outer_planes_before_relaxing": "ZnO, ZnO at 0.8 Å, BaO at 1.3 Å, O at 2.3 Å", "on_the_relaxed_bare_face": "each element's outermost atom lies at a depth of 0.0 Å for O, 0.3 Å for Zn and 1.1 Å for Ba", "note": "The lattice lengths are the unstrained crystal's, and the bare levels the strained film's.", "hse06_gap_eV": 3.98, "r2scan_rvv10_gap_without_spin_orbit_coupling_eV": 2.82, "spin_orbit_coupling_included": true, "bare_ionisation_energy_eV": 6.23, "bare_electron_affinity_eV": 2.25}, "fit": "3 cells of BaZnO₂(10-10) on 4 of NaI(110), with [0001] along [001], in 115.2 Å² and 208 atoms; the film is strained by +2.6% and −4.8% in the plane and +1.2% along its normal", "values": {"valence_offset_eV": -0.01, "conduction_offset_eV": -0.49, "work_of_separation_J_per_m2": 0.72, "shortest_distance_across_A": 2.23, "interface_dipole_eV": 0.05, "alignment": "between types I and II, as the two valence edges are nearly level"}, "standard_errors": {}, "definitions": {"valence_offset_eV": "The film's valence edge less the substrate's.", "conduction_offset_eV": "The film's conduction edge less the substrate's.", "work_of_separation_J_per_m2": "The energy to part the interface into two relaxed slabs, with the film still strained.", "shortest_distance_across_A": "The shortest distance between an atom of the substrate and one of the film.", "interface_dipole_eV": "How far joining raises the film's levels against the substrate's, from where a common vacuum level puts them."}, "search": ["the learned potential PET-MAD, with D3's dispersion, relaxed 30 placings of 3 pairs of endings, and has a work of separation of 0.77 J/m² for this one", "NaI ends, before relaxing and in one cell of its face, in NaI, NaI at 2.3 Å", "BaZnO₂ ends, before relaxing and in one cell of its face, in ZnO, ZnO at 0.8 Å, BaO at 1.3 Å, O at 2.3 Å", "BaZnO₂ is chiral, and the search may have laid it in either hand"], "other_endings": ["in the same DFT with BaZnO₂ ending in O, BaZn at 0.6 Å, O at 1.3 Å, BaO at 2.3 Å, which ranks 0.10 J/m² behind: valence offset +0.20 eV, conduction offset −0.29 eV, dipole −0.68 eV and work of separation 0.68 J/m², with a bare ionisation energy of 5.30 eV for BaZnO₂ and O–Na nearest across (its joined cell's furthest atom, of Na, moved 1.21 Å; less sure, for a rearranged joined cell)", "in the same DFT with BaZnO₂ ending in BaO, O at 1.1 Å, BaZn at 1.8 Å, O at 2.4 Å, which ranks 0.11 J/m² behind: valence offset +0.67 eV, conduction offset +0.18 eV, dipole −1.38 eV and work of separation 0.61 J/m², with a bare ionisation energy of 4.13 eV for BaZnO₂ and O–Na nearest across (its joined cell's furthest atom, of Na, moved 2.70 Å; less sure, for a rearranged joined cell)"], "bonding": "shortest distance across 2.23 Å (O–Na, the film's atom first); contacts within 1.17 times their covalent radii and 0.7 Å of both atoms' shortest: O–Na 4.3 per nm² at 2.23–2.39 Å, Zn–I 1.7 per nm² at 2.62–2.81 Å, Zn–Na 2.6 per nm² at 2.65–2.95 Å, Ba–I 2.6 per nm² at 3.42–3.54 Å", "structure": {"cell_A": [[0.0, 6.381, 0.0], [-18.048, 0.0, 0.0], [0.0, 0.0, 51.2]], "symbols": "Na I Na I Na I Na I Na I Na I Na I Na I Na I Na I Na I Na I Na I Na I Na I Na I Na I Na I Na I Na I Na I Na I Na I Na I Na I Na I Na I Na I Na I Na I Na I Na I Ba O O Ba Zn O O Ba Zn O O Zn Ba O O Ba Zn O O Ba Zn O O Zn Ba O O Ba Zn O O Ba Zn O O Zn Ba O O Ba Zn O O Ba Zn O O Zn Ba O O Ba Zn O O Ba Zn O O Zn Ba O O Ba Zn O O Ba Zn O O Zn Ba O O Ba Zn O O Ba Zn O O Zn Ba O O Ba Zn O O Ba Zn O O Zn Ba O O Ba Zn O O Ba Zn O O Zn Ba O O Ba Zn O O Ba Zn O O Zn Ba O O Ba Zn O O Ba Zn O O Zn Ba O O Ba Zn O O Ba Zn O O Zn", "substrate_atoms": 64, "positions_from_the_learned_potential_A": [[-11.28, 3.2, 7.09], [-11.28, 0.0, 6.83], [-13.53, 0.0, 9.02], [-13.54, 3.19, 9.16], [-11.28, 3.19, 11.38], [-11.28, 0.0, 11.38], [-13.54, 0.0, 13.63], [-13.54, 3.19, 13.63], [-11.28, 3.19, 15.89], [-11.28, 0.0, 15.89], [-13.58, 6.35, 18.14], [-13.56, 3.17, 18.14], [-11.18, 3.27, 20.21], [-11.3, 0.07, 20.31], [-13.38, 6.04, 22.69], [-13.28, 2.94, 22.46], [-6.77, 3.2, 7.09], [-6.77, 0.0, 6.83], [-9.02, 0.0, 9.02], [-9.02, 3.19, 9.16], [-6.77, 3.19, 11.38], [-6.77, 0.0, 11.38], [-9.02, 0.0, 13.63], [-9.02, 3.19, 13.63], [-6.77, 3.19, 15.89], [-6.77, 0.0, 15.89], [-9.01, 0.06, 18.09], [-9.01, 3.25, 18.06], [-6.84, 3.43, 20.27], [-6.79, 0.24, 20.4], [-9.13, 0.56, 22.57], [-9.05, 3.75, 22.48], [-2.26, 3.2, 7.09], [-2.25, 0.0, 6.83], [-4.51, 0.0, 9.02], [-4.51, 3.19, 9.16], [-2.26, 3.19, 11.38], [-2.26, 0.0, 11.38], [-4.51, 0.0, 13.63], [-4.51, 3.19, 13.63], [-2.26, 3.19, 15.89], [-2.26, 0.0, 15.89], [-4.5, 0.04, 18.12], [-4.54, 3.23, 18.1], [-2.39, 3.11, 20.29], [-2.17, 6.3, 20.4], [-4.39, 0.03, 22.42], [-4.74, 3.32, 22.52], [-15.79, 3.2, 7.09], [-15.79, 0.0, 6.83], [-18.04, 0.0, 9.02], [-0.0, 3.19, 9.16], [-15.79, 3.19, 11.38], [-15.79, 0.0, 11.38], [0.0, 0.0, 13.63], [0.0, 3.19, 13.63], [-15.79, 3.19, 15.89], [-15.79, 0.0, 15.89], [-18.01, 6.31, 18.16], [-18.04, 3.12, 18.17], [-15.78, 2.94, 20.34], [-15.78, 6.15, 20.61], [-17.93, 5.9, 23.2], [-0.14, 3.0, 22.46], [-17.79, 4.19, 44.37], [-3.44, 4.48, 43.9], [-0.9, 2.19, 43.41], [-2.65, 0.29, 42.76], [-2.29, 3.47, 42.79], [-0.85, 4.88, 42.16], [-3.12, 2.7, 41.22], [-17.82, 2.39, 41.02], [-18.04, 5.59, 40.6], [-4.26, 6.38, 40.62], [-1.27, 0.55, 39.79], [-3.03, 1.34, 39.78], [-2.76, 4.53, 39.36], [-0.12, 4.24, 39.12], [-3.9, 2.1, 38.25], [-17.79, 0.27, 37.62], [-17.26, 3.46, 37.62], [-3.89, 4.82, 37.0], [-0.1, 2.7, 36.11], [-2.76, 2.39, 35.89], [-3.04, 5.59, 35.47], [-1.29, 6.38, 35.47], [-4.3, 0.55, 34.63], [-0.03, 1.34, 34.63], [-17.8, 4.53, 34.22], [-3.12, 4.23, 34.0], [-0.9, 2.1, 33.11], [-2.75, 0.27, 32.48], [-2.22, 3.46, 32.48], [-0.88, 4.82, 31.86], [-3.11, 2.7, 30.97], [-17.8, 2.39, 30.75], [-0.03, 5.59, 30.33], [-4.3, 6.38, 30.33], [-1.29, 0.54, 29.52], [-3.05, 1.32, 29.47], [-2.72, 4.49, 29.09], [-0.06, 4.25, 28.91], [-3.9, 2.04, 27.92], [-17.89, 0.18, 27.29], [-17.27, 3.42, 27.41], [-3.8, 4.8, 26.73], [-0.51, 2.77, 26.21], [-2.95, 2.64, 25.43], [-3.04, 5.91, 25.43], [-1.36, 0.19, 25.01], [-4.37, 0.58, 24.59], [-0.08, 1.69, 24.73], [-5.76, 4.19, 44.37], [-9.46, 4.48, 43.9], [-6.91, 2.19, 43.41], [-8.66, 0.29, 42.76], [-8.3, 3.47, 42.79], [-6.87, 4.88, 42.16], [-9.14, 2.7, 41.22], [-5.79, 2.39, 41.02], [-6.01, 5.59, 40.6], [-10.28, 6.38, 40.62], [-7.29, 0.55, 39.79], [-9.05, 1.34, 39.78], [-8.78, 4.53, 39.36], [-6.14, 4.24, 39.12], [-9.92, 2.1, 38.25], [-5.76, 0.27, 37.62], [-5.23, 3.46, 37.62], [-9.91, 4.82, 37.0], [-6.12, 2.7, 36.11], [-8.78, 2.39, 35.89], [-9.05, 5.59, 35.47], [-7.31, 6.38, 35.47], [-10.31, 0.55, 34.63], [-6.04, 1.34, 34.63], [-5.77, 4.53, 34.22], [-9.13, 4.23, 34.0], [-6.91, 2.1, 33.11], [-8.77, 0.27, 32.48], [-8.24, 3.46, 32.48], [-6.9, 4.82, 31.86], [-9.13, 2.7, 30.97], [-5.77, 2.39, 30.75], [-6.04, 5.59, 30.33], [-10.31, 6.38, 30.33], [-7.31, 0.54, 29.49], [-9.06, 1.34, 29.47], [-8.82, 4.54, 29.11], [-6.13, 4.24, 28.86], [-9.98, 2.1, 27.98], [-5.81, 0.17, 27.26], [-5.22, 3.42, 27.39], [-9.94, 4.85, 26.7], [-6.24, 2.65, 26.01], [-8.75, 2.66, 25.68], [-9.27, 5.93, 25.32], [-7.55, 0.26, 25.07], [-10.35, 0.86, 24.48], [-6.07, 1.38, 24.56], [-11.78, 4.19, 44.37], [-15.47, 4.48, 43.9], [-12.93, 2.19, 43.41], [-14.68, 0.29, 42.76], [-14.32, 3.47, 42.79], [-12.88, 4.88, 42.16], [-15.15, 2.7, 41.22], [-11.8, 2.39, 41.02], [-12.03, 5.59, 40.6], [-16.3, 6.38, 40.62], [-13.3, 0.55, 39.79], [-15.06, 1.34, 39.78], [-14.79, 4.53, 39.36], [-12.15, 4.24, 39.12], [-15.94, 2.1, 38.25], [-11.77, 0.27, 37.62], [-11.25, 3.46, 37.62], [-15.92, 4.82, 37.0], [-12.14, 2.7, 36.11], [-14.79, 2.39, 35.89], [-15.07, 5.59, 35.47], [-13.32, 6.38, 35.47], [-16.33, 0.55, 34.63], [-12.06, 1.34, 34.63], [-11.79, 4.53, 34.22], [-15.15, 4.23, 34.0], [-12.93, 2.1, 33.11], [-14.78, 0.27, 32.48], [-14.26, 3.46, 32.48], [-12.92, 4.82, 31.86], [-15.14, 2.7, 30.97], [-11.79, 2.39, 30.75], [-12.06, 5.59, 30.33], [-16.33, 6.38, 30.33], [-13.33, 0.55, 29.52], [-15.09, 1.33, 29.47], [-14.8, 4.52, 29.11], [-12.15, 4.26, 28.88], [-15.93, 2.05, 27.91], [-11.91, 0.24, 27.29], [-11.31, 3.47, 27.34], [-15.89, 4.79, 26.71], [-12.46, 2.64, 26.11], [-14.91, 2.69, 25.48], [-15.17, 5.98, 25.45], [-13.47, 0.15, 24.96], [-16.5, 0.73, 24.72], [-12.08, 1.54, 24.57]], "relaxed_positions_A": [[-11.28, 3.2, 7.09], [-11.28, 0.0, 6.83], [-13.53, 0.0, 9.02], [-13.54, 3.19, 9.16], [-11.28, 3.19, 11.38], [-11.28, 0.0, 11.38], [-13.54, 0.0, 13.63], [-13.54, 3.19, 13.63], [-11.28, 3.19, 15.89], [-11.28, 0.0, 15.89], [-13.58, 6.35, 18.18], [-13.56, 3.17, 18.13], [-11.18, 3.29, 20.24], [-11.29, 0.09, 20.35], [-13.4, 6.05, 22.75], [-13.3, 2.96, 22.5], [-6.77, 3.2, 7.09], [-6.77, 0.0, 6.83], [-9.02, 0.0, 9.02], [-9.02, 3.19, 9.16], [-6.77, 3.19, 11.38], [-6.77, 0.0, 11.38], [-9.02, 0.0, 13.63], [-9.02, 3.19, 13.63], [-6.77, 3.19, 15.89], [-6.77, 0.0, 15.89], [-9.02, 0.06, 18.12], [-9.02, 3.25, 18.06], [-6.85, 3.44, 20.29], [-6.78, 0.24, 20.38], [-9.04, 0.56, 22.65], [-9.05, 3.75, 22.49], [-2.26, 3.2, 7.09], [-2.25, 0.0, 6.83], [-4.51, 0.0, 9.02], [-4.51, 3.19, 9.16], [-2.26, 3.19, 11.38], [-2.26, 0.0, 11.38], [-4.51, 0.0, 13.63], [-4.51, 3.19, 13.63], [-2.26, 3.19, 15.89], [-2.26, 0.0, 15.89], [-4.49, 0.05, 18.15], [-4.54, 3.24, 18.09], [-2.42, 3.11, 20.32], [-2.18, 6.29, 20.4], [-4.39, 0.02, 22.45], [-4.76, 3.31, 22.54], [-15.79, 3.2, 7.09], [-15.79, 0.0, 6.83], [-18.04, 0.0, 9.02], [-0.0, 3.19, 9.16], [-15.79, 3.19, 11.38], [-15.79, 0.0, 11.38], [0.0, 0.0, 13.63], [0.0, 3.19, 13.63], [-15.79, 3.19, 15.89], [-15.79, 0.0, 15.89], [-17.99, 6.3, 18.18], [-18.05, 3.11, 18.16], [-15.78, 2.95, 20.37], [-15.78, 6.15, 20.61], [-17.94, 5.85, 23.3], [-0.17, 2.98, 22.48], [-17.8, 4.19, 44.4], [-3.45, 4.49, 43.92], [-0.9, 2.2, 43.44], [-2.65, 0.29, 42.79], [-2.29, 3.47, 42.81], [-0.86, 4.88, 42.19], [-3.13, 2.7, 41.25], [-17.83, 2.4, 41.05], [-18.05, 5.59, 40.63], [-4.27, 6.38, 40.65], [-1.28, 0.55, 39.82], [-3.04, 1.34, 39.81], [-2.77, 4.54, 39.39], [-0.13, 4.24, 39.15], [-3.91, 2.1, 38.28], [-17.8, 0.27, 37.65], [-17.27, 3.46, 37.65], [-3.9, 4.82, 37.03], [-0.11, 2.7, 36.14], [-2.77, 2.4, 35.92], [-3.04, 5.59, 35.5], [-1.3, 6.38, 35.5], [-4.3, 0.55, 34.66], [-0.03, 1.34, 34.66], [-17.81, 4.54, 34.25], [-3.12, 4.23, 34.03], [-0.9, 2.1, 33.14], [-2.76, 0.27, 32.51], [-2.23, 3.46, 32.51], [-0.89, 4.82, 31.89], [-3.12, 2.7, 31.0], [-17.81, 2.4, 30.77], [-0.03, 5.59, 30.36], [-4.3, 6.38, 30.36], [-1.3, 0.55, 29.55], [-3.05, 1.33, 29.5], [-2.74, 4.51, 29.13], [-0.09, 4.25, 28.94], [-3.91, 2.05, 27.95], [-17.89, 0.2, 27.34], [-17.28, 3.44, 27.44], [-3.82, 4.8, 26.77], [-0.5, 2.74, 26.24], [-2.94, 2.63, 25.5], [-3.04, 5.9, 25.46], [-1.35, 0.18, 25.06], [-4.34, 0.59, 24.6], [-0.06, 1.68, 24.75], [-5.76, 4.19, 44.4], [-9.46, 4.49, 43.92], [-6.92, 2.2, 43.44], [-8.67, 0.29, 42.79], [-8.31, 3.47, 42.81], [-6.87, 4.88, 42.19], [-9.14, 2.7, 41.25], [-5.79, 2.4, 41.05], [-6.02, 5.59, 40.63], [-10.29, 6.38, 40.65], [-7.29, 0.55, 39.82], [-9.05, 1.34, 39.81], [-8.78, 4.54, 39.39], [-6.14, 4.24, 39.15], [-9.93, 2.1, 38.28], [-5.76, 0.27, 37.65], [-5.24, 3.46, 37.65], [-9.91, 4.82, 37.03], [-6.12, 2.7, 36.14], [-8.78, 2.4, 35.92], [-9.06, 5.59, 35.5], [-7.31, 6.38, 35.5], [-10.32, 0.55, 34.66], [-6.05, 1.34, 34.66], [-5.78, 4.54, 34.25], [-9.14, 4.23, 34.03], [-6.92, 2.1, 33.14], [-8.77, 0.27, 32.51], [-8.24, 3.46, 32.51], [-6.91, 4.82, 31.89], [-9.13, 2.7, 31.0], [-5.77, 2.4, 30.77], [-6.05, 5.59, 30.36], [-10.32, 6.38, 30.36], [-7.31, 0.55, 29.52], [-9.06, 1.34, 29.51], [-8.82, 4.54, 29.15], [-6.15, 4.24, 28.89], [-9.97, 2.1, 28.0], [-5.81, 0.19, 27.32], [-5.24, 3.43, 27.42], [-9.91, 4.85, 26.73], [-6.24, 2.61, 26.04], [-8.75, 2.65, 25.71], [-9.27, 5.92, 25.34], [-7.57, 0.28, 25.01], [-10.35, 0.86, 24.5], [-6.04, 1.36, 24.58], [-11.78, 4.19, 44.4], [-15.48, 4.49, 43.92], [-12.94, 2.2, 43.44], [-14.68, 0.29, 42.79], [-14.33, 3.47, 42.81], [-12.89, 4.88, 42.19], [-15.16, 2.7, 41.25], [-11.81, 2.4, 41.05], [-12.03, 5.59, 40.63], [-16.3, 6.38, 40.65], [-13.31, 0.55, 39.82], [-15.07, 1.34, 39.81], [-14.8, 4.54, 39.39], [-12.16, 4.24, 39.15], [-15.94, 2.1, 38.28], [-11.78, 0.27, 37.65], [-11.25, 3.46, 37.65], [-15.93, 4.82, 37.03], [-12.14, 2.7, 36.14], [-14.8, 2.4, 35.92], [-15.07, 5.59, 35.5], [-13.33, 6.38, 35.5], [-16.33, 0.55, 34.66], [-12.06, 1.34, 34.66], [-11.79, 4.54, 34.25], [-15.15, 4.23, 34.03], [-12.93, 2.1, 33.14], [-14.79, 0.27, 32.51], [-14.26, 3.46, 32.51], [-12.92, 4.82, 31.89], [-15.15, 2.7, 31.0], [-11.79, 2.4, 30.77], [-12.06, 5.59, 30.36], [-16.33, 6.38, 30.36], [-13.33, 0.55, 29.55], [-15.09, 1.33, 29.51], [-14.8, 4.53, 29.15], [-12.15, 4.26, 28.9], [-15.94, 2.06, 27.95], [-11.89, 0.25, 27.34], [-11.29, 3.47, 27.38], [-15.89, 4.8, 26.75], [-12.44, 2.63, 26.14], [-14.89, 2.66, 25.57], [-15.17, 5.97, 25.48], [-13.47, 0.16, 25.02], [-16.48, 0.72, 24.72], [-12.07, 1.55, 24.59]], "largest_force_eV_per_A": 0.045}, "run_times": ["structure search with the learned potential PET-MAD and D3 (208 atoms): 451 s on 16 vCPUs (AMD EPYC).", "r²SCAN+rVV10 potentials and edges of a bulk crystal in our DFT code, 2 runs (2 to 12 atoms): 7 to 10 s each on 16 vCPUs (Intel Xeon).", "HSE06 band edges of a bulk crystal in our DFT code, 2 runs (2 to 12 atoms): 5 to 13 s each on 16 vCPUs (AMD EPYC).", "r²SCAN+rVV10 relaxation of a slab in our DFT code, 7 runs (64 to 208 atoms): 38 to 4,289 s each on 16 vCPUs (AMD EPYC, Intel Xeon).", "r²SCAN+rVV10 single point of a slab in our DFT code, 7 runs (64 to 208 atoms): 26 to 868 s each on 16 vCPUs (AMD EPYC, Intel Xeon)."]}